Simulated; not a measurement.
{"material": "amorphous Si₉₃La₇ oxynitride with 15% N", "family": "silicate, aluminate and oxynitride glasses", "design": {"Al": 0, "Mg": 0, "Sr": 0, "La": 7, "Y": 0, "Sc": 0, "Ta": 0, "Ti": 0, "nitrogen": 15}, "nominal_atomic_percent": {"Si": 32.89, "La": 2.48, "O": 54.94, "N": 9.7}, "method": "One small cell of this glass, which a learned potential quenched from the melt. r²SCAN in the DFT code relaxed the atoms without spin, in a cell whose volume the potential had set, and HSE06 was run on the result. A gap lies between a cell's highest filled and lowest empty levels at Γ, so tail and defect states count. The formation energy is from the elements' crystals and O₂ and N₂ molecules, with no correction. The quench is many orders of magnitude faster than any real melt's, and the glass has no hydrogen or pores, so a deposited film may be denser or lighter. This composition may crystallise, unmix or lose nitrogen when it is really melted.", "check_against_measurements": "None of these values has been checked against measurements.", "atoms_in_the_cell": {"La": 2, "N": 8, "O": 45, "Si": 27}, "shows_crystalline_order": false, "formation_energy_ev_per_atom": -2.614, "r2scan_gap_ev": 3.523, "hse06_gap_ev": 4.512, "relaxation": {"converged": true, "steps": 7, "energy_change_ev": -0.094, "largest_force_left_ev_per_angstrom": 0.033}, "structure_from_the_learned_potential": {"cubic_cell_side_angstrom": 10.517, "positions_angstrom": {"La": [[1.478, 4.164, 0.575], [3.637, 3.145, 8.256]], "N": [[9.933, 10.203, 1.16], [0.439, 6.845, 7.579], [2.448, 9.593, 7.293], [5.271, 6.185, 5.687], [6.154, 4.126, 1.925], [9.162, 7.663, 3.009], [8.118, 1.34, 0.714], [8.798, 5.337, 1.411]], "O": [[3.413, 4.287, 6.381], [8.598, 8.385, 7.895], [2.213, 1.447, 8.633], [3.884, 10.517, 4.851], [10.347, 7.543, 0.544], [0.245, 2.349, 0.362], [4.897, 8.722, 6.532], [4.807, 1.688, 2.856], [6.711, 6.944, 2.004], [5.435, 5.536, 10.162], [0.883, 9.573, 9.47], [4.007, 9.867, 2.152], [0.784, 2.379, 5.153], [7.334, 9.574, 2.205], [0.067, 8.568, 6.008], [7.945, 9.115, 10.252], [2.227, 1.067, 3.22], [2.736, 7.309, 6.113], [3.693, 3.79, 0.474], [7.436, 0.83, 6.047], [4.861, 0.692, 7.241], [5.813, 2.837, 10.108], [2.892, 5.575, 4.129], [7.327, 5.387, 3.994], [7.144, 1.265, 8.702], [0.807, 5.954, 2.422], [4.137, 7.767, 0.311], [4.089, 6.756, 8.24], [8.878, 3.172, 5.673], [2.086, 4.841, 8.876], [1.611, 3.597, 3.025], [6.837, 8.013, 4.371], [10.256, 5.114, 9.602], [8.302, 6.649, 6.099], [8.146, 3.677, 9.772], [3.39, 10.096, 9.988], [6.368, 2.839, 6.665], [7.029, 2.521, 3.963], [6.127, 7.915, 9.041], [4.804, 3.854, 4.222], [8.074, 6.397, 9.492], [0.217, 4.064, 7.251], [1.88, 8.865, 1.253], [10.178, 1.816, 2.82], [0.268, 4.93, 4.818]], "Si": [[7.361, 2.263, 9.998], [7.496, 2.403, 5.483], [4.109, 4.967, 5.12], [9.838, 1.403, 1.242], [0.469, 9.062, 0.473], [3.768, 0.502, 3.285], [8.739, 5.123, 10.213], [1.422, 5.114, 3.699], [9.874, 6.708, 1.916], [6.945, 6.56, 5.107], [6.415, 1.262, 7.263], [7.269, 5.432, 2.341], [2.2, 10.377, 8.855], [0.677, 5.293, 8.234], [5.255, 4.13, 0.471], [8.214, 10.118, 0.95], [5.688, 3.02, 3.196], [9.505, 7.56, 6.814], [3.95, 10.03, 6.424], [10.41, 3.627, 5.75], [1.48, 8.116, 6.794], [3.408, 9.154, 0.809], [4.294, 7.224, 6.677], [7.73, 7.95, 9.182], [1.068, 2.118, 3.568], [4.928, 6.997, 9.62], [7.574, 8.1, 2.898]]}}, "structure_relaxed_by_dft": {"cubic_cell_side_angstrom": 10.517, "positions_angstrom": {"La": [[1.453, 4.184, 0.597], [3.634, 3.152, 8.254]], "N": [[9.953, 10.187, 1.174], [0.437, 6.832, 7.559], [2.453, 9.575, 7.293], [5.264, 6.185, 5.698], [6.146, 4.143, 1.924], [9.142, 7.65, 3.03], [8.141, 1.318, 0.7], [8.808, 5.348, 1.406]], "O": [[3.38, 4.28, 6.367], [8.613, 8.379, 7.884], [2.232, 1.442, 8.585], [3.893, 10.516, 4.848], [10.391, 7.53, 0.556], [0.3, 2.306, 0.362], [4.911, 8.726, 6.524], [4.792, 1.72, 2.87], [6.713, 6.953, 1.98], [5.414, 5.532, 10.155], [0.894, 9.583, 9.482], [4.041, 9.899, 2.142], [0.761, 2.37, 5.16], [7.331, 9.582, 2.202], [0.071, 8.571, 6.008], [8.005, 9.079, 10.26], [2.218, 1.068, 3.22], [2.737, 7.302, 6.117], [3.674, 3.786, 0.474], [7.445, 0.837, 6.057], [4.858, 0.688, 7.226], [5.793, 2.831, 10.116], [2.88, 5.579, 4.122], [7.301, 5.396, 3.982], [7.109, 1.267, 8.703], [0.801, 5.95, 2.437], [4.17, 7.791, 0.321], [4.091, 6.795, 8.255], [8.855, 3.199, 5.687], [2.085, 4.856, 8.884], [1.592, 3.589, 3.034], [6.802, 8.016, 4.345], [10.257, 5.079, 9.599], [8.299, 6.668, 6.06], [8.131, 3.661, 9.785], [3.393, 10.107, 9.978], [6.333, 2.832, 6.66], [7.022, 2.518, 3.968], [6.153, 7.911, 9.046], [4.809, 3.874, 4.237], [8.088, 6.375, 9.486], [0.21, 4.051, 7.261], [1.911, 8.883, 1.26], [10.17, 1.799, 2.819], [0.266, 4.926, 4.834]], "Si": [[7.345, 2.247, 10.011], [7.482, 2.407, 5.495], [4.087, 4.983, 5.124], [9.865, 1.389, 1.234], [0.496, 9.055, 0.484], [3.762, 0.518, 3.285], [8.746, 5.1, 10.216], [1.405, 5.103, 3.704], [9.876, 6.727, 1.932], [6.928, 6.574, 5.085], [6.405, 1.265, 7.252], [7.271, 5.452, 2.326], [2.198, 10.376, 8.843], [0.674, 5.28, 8.232], [5.232, 4.129, 0.471], [8.243, 10.092, 0.96], [5.688, 3.04, 3.21], [9.503, 7.557, 6.791], [3.953, 10.024, 6.418], [10.405, 3.625, 5.754], [1.476, 8.109, 6.795], [3.43, 9.179, 0.801], [4.293, 7.235, 6.686], [7.758, 7.93, 9.179], [1.047, 2.115, 3.576], [4.946, 7.014, 9.63], [7.566, 8.107, 2.889]]}}, "run_times": ["a learned potential's quench at 7 K/ps in LAMMPS, 4 melts to a run, 4 runs (399 to 401 atoms): 4,479 to 5,190 s each on 4 vCPUs (AMD EPYC).", "a learned potential's quench of 6 small cells in LAMMPS (82 atoms): 293 s on 4 vCPUs (AMD EPYC).", "r²SCAN relaxation, 6 runs (82 atoms): 22 to 49 s each on 16 vCPUs (AMD EPYC, Intel Xeon).", "r²SCAN single point, 6 runs (82 atoms): 5 to 18 s each on 16 vCPUs (AMD EPYC, Intel Xeon).", "HSE06 single point, 6 runs (82 atoms): 12 to 20 s each on 16 vCPUs (AMD EPYC, Intel Xeon)."]}